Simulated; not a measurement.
{"material": "Pnma YF₃(101) on Fm-3m CaF₂(111)", "family": "junctions of semiconductors and insulators", "design": {"substrate": "CaF2", "film": "YF3", "fit": 1}, "method": "One abrupt interface between two stoichiometric slabs in vacuum, at 0 K, with the film strained to the substrate. Each crystal was relaxed beforehand in r²SCAN+rVV10 in VASP. The learned potential PET-MAD ranked its faces and endings, and with D3 chose the arrangement, and but for a ferromagnet set the film's thinning and inner displacements and each slab's far face, which DFT holds as they are. r²SCAN+rVV10 in our DFT code (PAW, 480 eV, dipole correction) relaxed up to 6 Å on each side of the interface, and the same atoms of each slab alone, for up to three pairs of endings. The values are those of the pair with the highest work of separation less what its two cuts cost in the potential. Band edges are those of the unstrained bulk crystals in HSE06, plus any spin–orbit shift from r²SCAN in VASP, lined up by the atoms' potentials in each slab's middle, and followed to the interface along any field there.", "check_against_measurements": {"summary": "The valence offsets were compared with published measurements on 103 pairs, whatever face was measured, and the conduction offsets on 40, many of them derived from measured gaps. They were 0.91 and 0.93 eV off (root mean square). Half of the valence offsets were within 0.38 eV, but 19 missed by over 1 eV, and the worst by 3.9 eV. Sorted afterwards, those with a face that is said to be made neutral by a partly filled plane, or with a warning of a field, did no better than predicting no change, and those with a gap of over 6 eV were about 1.2 eV off. The work and the dipole are unchecked. About a fifth of the library was added after this comparison: most of its magnets, ordered alloys and semimetals, every crystal of over 24 atoms, and those with Pr, Nd or a noble gas.", "properties": {"valence offset": {"bar": "missed, with a mean error in a change of 0.92 eV, against a bar of 0.35 and 1.76 for predicting no change", "least_change_taken_as_resolved": "0.95 eV"}, "conduction offset": {"bar": "missed, with a mean error in a change of 0.70 eV, against a bar of 0.35 and 1.42 for predicting no change", "least_change_taken_as_resolved": "0.95 eV"}}}, "known_limit": "An outer plane is only partly filled on YF₃(101) (which keeps F of a plane of F₂). Such a face's bare levels may be far from a real surface's, and so may the line-up where the crystals hardly bond. The comparison with measurements didn't count these among its partly filled polar planes. Our DFT code often warns that a k-mesh, which is shifted off Γ, lacks the crystal's symmetry. For 107 bulk crystals with that warning, the HSE06 gaps were within 0.1 eV of VASP's. Its effect on the slabs is untested.", "warnings": ["Nothing tests whether the two crystals would react, or whether this interface could be grown. Other faces, endings or oxygen contents can give very different values."], "substrate": {"formula": "CaF2", "space_group": "Fm-3m", "lattice_lengths_A": [5.427, 5.427, 5.427], "face": "(111)", "cells_in_the_ending": 1, "outer_planes_before_relaxing": "F, Ca at 0.8 Å, F at 1.6 Å", "hse06_gap_eV": 9.49, "spin_orbit_coupling_included": false, "bare_ionisation_energy_eV": 9.66, "bare_electron_affinity_eV": 0.16}, "film": {"formula": "YF3", "space_group": "Pnma", "lattice_lengths_A": [6.37, 6.835, 4.34], "face": "(101)", "cells_in_the_ending": 1, "outer_planes_before_relaxing": "F, F at 0.6 Å, F₂ at 1.0 Å, Y at 1.3 Å", "hse06_gap_eV": 10.31, "spin_orbit_coupling_included": true, "bare_ionisation_energy_eV": 10.93, "bare_electron_affinity_eV": 0.62}, "fit": "1 cell of YF₃(101) on 4 of CaF₂(111), with [010] along [1-21], in 51.0 Å² and 168 atoms; the film is strained by −0.4% and −2.8% in the plane and +1.5% along its normal", "values": {"valence_offset_eV": -0.73, "conduction_offset_eV": 0.1, "work_of_separation_J_per_m2": 0.82, "shortest_distance_across_A": 2.21, "interface_dipole_eV": 0.55, "alignment": "between types I and II, as the two conduction edges are nearly level"}, "standard_errors": {}, "definitions": {"valence_offset_eV": "The film's valence edge less the substrate's.", "conduction_offset_eV": "The film's conduction edge less the substrate's.", "work_of_separation_J_per_m2": "The energy to part the interface into two relaxed slabs, with the film still strained.", "shortest_distance_across_A": "The shortest distance between an atom of the substrate and one of the film.", "interface_dipole_eV": "How far joining raises the film's levels against the substrate's, from where a common vacuum level puts them."}, "search": ["the learned potential PET-MAD, with D3's dispersion, relaxed 32 placings, and has a work of separation of 0.82 J/m² for this one", "CaF₂ ends, before relaxing and in one cell of its face, in F, Ca at 0.8 Å, F at 1.6 Å", "YF₃ ends, before relaxing and in one cell of its face, in F, F at 0.6 Å, F₂ at 1.0 Å, Y at 1.3 Å"], "other_endings": [], "bonding": "shortest distance across 2.21 Å (F–Ca, the film's atom first); contacts within 1.17 times their covalent radii and 0.7 Å of both atoms' shortest: F–Ca 5.9 per nm² at 2.21–2.43 Å, Y–F 3.9 per nm² at 2.28–2.49 Å", "structure": {"cell_A": [[0.0, 6.647, 0.0], [-7.675, 0.0, 0.0], [0.0, 0.0, 53.76]], "symbols": "F Ca F F Ca F F Ca F F Ca F F Ca F F Ca F F Ca F F Ca F F Ca F F Ca F F Ca F F Ca F F Ca F F Ca F F Ca F F Ca F F Ca F F Ca F F Ca F F Ca F F Ca F F Ca F F Ca F F Ca F F F F F Y Y F F F F Y Y F F F F F F F F Y Y F F F F Y Y F F F F F F F F Y Y F F F F Y Y F F F F F F F F Y Y F F F F Y Y F F F F F F F F Y Y F F F F Y Y F F F F F F F F Y Y F F F F Y Y F F F F", "substrate_atoms": 72, "positions_from_the_learned_potential_A": [[-3.83, 0.0, 6.7], [-1.92, 1.11, 7.51], [-3.83, 2.22, 8.3], [-1.92, 1.11, 9.84], [-3.84, 2.21, 10.63], [-3.84, 6.64, 11.42], [-3.84, 2.22, 12.99], [-3.84, 0.0, 13.77], [-1.92, 1.11, 14.55], [-3.84, 0.0, 16.12], [-1.92, 1.11, 16.9], [-3.84, 2.22, 17.69], [-1.92, 1.12, 19.27], [-3.83, 2.23, 20.02], [-3.84, 0.04, 20.82], [-3.82, 2.25, 22.4], [-3.83, 0.06, 23.14], [-2.05, 1.14, 24.34], [-5.75, 3.33, 6.7], [-3.84, 4.43, 7.51], [-5.75, 5.54, 8.3], [-3.84, 4.43, 9.84], [-5.76, 5.54, 10.63], [-5.76, 3.32, 11.42], [-5.76, 5.54, 12.99], [-5.76, 3.32, 13.77], [-3.84, 4.43, 14.55], [-5.76, 3.32, 16.12], [-3.84, 4.43, 16.9], [-5.76, 5.54, 17.69], [-3.83, 4.44, 19.28], [-5.76, 5.55, 20.04], [-5.78, 3.29, 20.8], [-5.7, 5.53, 22.39], [-5.83, 3.25, 23.06], [-3.77, 4.51, 23.99], [-7.67, 0.0, 6.7], [-5.75, 1.11, 7.51], [-7.67, 2.22, 8.3], [-5.76, 1.11, 9.84], [-0.0, 2.21, 10.63], [-7.67, 6.64, 11.42], [-7.67, 2.22, 12.99], [0.0, 0.0, 13.77], [-5.76, 1.11, 14.55], [0.0, 0.0, 16.12], [-5.76, 1.11, 16.9], [-7.67, 2.22, 17.69], [-5.76, 1.11, 19.25], [-0.02, 2.19, 20.03], [-7.65, 6.62, 20.84], [-0.07, 2.09, 22.41], [-7.62, 6.61, 23.27], [-5.66, 1.09, 24.03], [-1.91, 3.33, 6.7], [-7.67, 4.43, 7.51], [-1.91, 5.54, 8.3], [-7.67, 4.43, 9.84], [-1.92, 5.54, 10.63], [-1.92, 3.32, 11.42], [-1.92, 5.54, 12.99], [-1.92, 3.32, 13.77], [-7.67, 4.43, 14.55], [-1.92, 3.32, 16.12], [-7.67, 4.43, 16.9], [-1.92, 5.54, 17.69], [-0.01, 4.42, 19.26], [-1.9, 5.55, 20.06], [-1.91, 3.35, 20.87], [-1.93, 5.67, 22.42], [-1.91, 3.32, 23.2], [-0.06, 4.38, 23.71], [-6.63, 0.94, 47.06], [-2.64, 0.95, 46.52], [-4.37, 2.98, 46.32], [-4.37, 5.56, 46.32], [-0.66, 0.95, 45.69], [-4.76, 0.95, 45.64], [-1.29, 3.06, 45.46], [-1.29, 5.47, 45.46], [-6.61, 2.29, 44.91], [-6.61, 6.25, 44.91], [-3.29, 4.27, 44.92], [-7.39, 4.27, 44.25], [-3.47, 2.18, 44.08], [-3.47, 6.36, 44.08], [-5.18, 4.27, 43.66], [-1.03, 0.94, 43.47], [-1.73, 4.27, 43.1], [-5.36, 0.94, 42.72], [-7.06, 3.03, 42.42], [-7.07, 5.51, 42.42], [-3.2, 0.94, 42.19], [-7.3, 0.94, 41.62], [-3.78, 3.03, 41.61], [-3.78, 5.51, 41.61], [-1.46, 2.19, 41.22], [-1.47, 6.35, 41.22], [-5.62, 4.27, 41.16], [-2.09, 4.27, 40.69], [-5.88, 2.19, 40.37], [-5.88, 6.35, 40.37], [-7.58, 4.27, 39.99], [-3.52, 0.94, 39.81], [-4.16, 4.27, 39.36], [-0.1, 0.94, 39.19], [-1.8, 3.02, 38.81], [-1.8, 5.51, 38.8], [-5.59, 0.94, 38.48], [-2.06, 0.94, 38.01], [-6.22, 3.02, 37.95], [-6.22, 5.51, 37.95], [-3.89, 2.19, 37.58], [-3.9, 6.35, 37.58], [-0.38, 4.27, 37.52], [-4.52, 4.27, 37.05], [-0.64, 2.19, 36.73], [-0.64, 6.35, 36.73], [-2.34, 4.27, 36.34], [-5.95, 0.94, 36.17], [-6.59, 4.27, 35.72], [-2.53, 0.94, 35.55], [-4.23, 3.02, 35.16], [-4.24, 5.51, 35.16], [-0.35, 0.94, 34.84], [-4.49, 0.94, 34.37], [-0.98, 3.02, 34.31], [-0.97, 5.51, 34.31], [-6.33, 2.19, 33.94], [-6.33, 6.35, 33.94], [-2.82, 4.27, 33.88], [-6.96, 4.27, 33.41], [-3.07, 2.19, 33.09], [-3.07, 6.35, 33.09], [-4.77, 4.27, 32.7], [-0.71, 0.94, 32.53], [-1.35, 4.27, 32.08], [-4.96, 0.94, 31.91], [-6.67, 3.02, 31.52], [-6.67, 5.51, 31.52], [-2.78, 0.94, 31.2], [-6.93, 0.94, 30.72], [-3.38, 3.02, 30.66], [-3.38, 5.51, 30.69], [-1.08, 2.19, 30.29], [-1.09, 6.35, 30.27], [-5.23, 4.26, 30.27], [-1.68, 4.28, 29.71], [-5.44, 2.15, 29.54], [-5.46, 6.34, 29.48], [-7.18, 4.29, 29.09], [-3.12, 0.91, 28.75], [-3.7, 4.32, 28.49], [-7.33, 0.94, 28.2], [-1.39, 2.98, 27.83], [-1.41, 5.54, 27.76], [-5.11, 0.97, 27.64], [-1.55, 0.97, 26.76], [-5.72, 3.05, 27.28], [-5.75, 5.61, 27.03], [-3.54, 2.15, 26.45], [-3.49, 6.41, 26.28], [-7.58, 4.24, 26.53], [-4.0, 4.28, 26.25], [-0.04, 2.2, 25.75], [-0.22, 6.25, 25.6], [-1.91, 4.04, 25.55], [-5.83, 4.07, 25.13]], "relaxed_positions_A": [[-3.83, 0.0, 6.7], [-1.92, 1.11, 7.51], [-3.83, 2.22, 8.3], [-1.92, 1.11, 9.84], [-3.84, 2.21, 10.63], [-3.84, 6.64, 11.42], [-3.84, 2.22, 12.99], [-3.84, 0.0, 13.77], [-1.92, 1.11, 14.55], [-3.84, 0.0, 16.12], [-1.92, 1.11, 16.9], [-3.84, 2.22, 17.69], [-1.92, 1.12, 19.26], [-3.83, 2.23, 20.02], [-3.84, 0.04, 20.81], [-3.81, 2.24, 22.39], [-3.83, 0.05, 23.15], [-2.04, 1.14, 24.32], [-5.75, 3.33, 6.7], [-3.84, 4.43, 7.51], [-5.75, 5.54, 8.3], [-3.84, 4.43, 9.84], [-5.76, 5.54, 10.63], [-5.76, 3.32, 11.42], [-5.76, 5.54, 12.99], [-5.76, 3.32, 13.77], [-3.84, 4.43, 14.55], [-5.76, 3.32, 16.12], [-3.84, 4.43, 16.9], [-5.76, 5.54, 17.69], [-3.83, 4.44, 19.27], [-5.76, 5.55, 20.04], [-5.78, 3.3, 20.79], [-5.7, 5.54, 22.37], [-5.83, 3.25, 23.06], [-3.78, 4.49, 23.96], [-7.67, 0.0, 6.7], [-5.75, 1.11, 7.51], [-7.67, 2.22, 8.3], [-5.76, 1.11, 9.84], [-0.0, 2.21, 10.63], [-7.67, 6.64, 11.42], [-7.67, 2.22, 12.99], [0.0, 0.0, 13.77], [-5.76, 1.11, 14.55], [0.0, 0.0, 16.12], [-5.76, 1.11, 16.9], [-7.67, 2.22, 17.69], [-5.76, 1.11, 19.25], [-0.02, 2.19, 20.03], [-7.65, 6.62, 20.82], [-0.07, 2.09, 22.39], [-7.63, 6.62, 23.27], [-5.67, 1.09, 24.02], [-1.91, 3.33, 6.7], [-7.67, 4.43, 7.51], [-1.91, 5.54, 8.3], [-7.67, 4.43, 9.84], [-1.92, 5.54, 10.63], [-1.92, 3.32, 11.42], [-1.92, 5.54, 12.99], [-1.92, 3.32, 13.77], [-7.67, 4.43, 14.55], [-1.92, 3.32, 16.12], [-7.67, 4.43, 16.9], [-1.92, 5.54, 17.69], [-0.01, 4.42, 19.25], [-1.91, 5.55, 20.06], [-1.91, 3.35, 20.86], [-1.95, 5.67, 22.4], [-1.91, 3.32, 23.2], [-0.06, 4.39, 23.65], [-6.63, 0.94, 47.02], [-2.64, 0.95, 46.48], [-4.37, 2.98, 46.28], [-4.37, 5.56, 46.28], [-0.65, 0.94, 45.66], [-4.76, 0.94, 45.6], [-1.29, 3.06, 45.42], [-1.29, 5.47, 45.42], [-6.6, 2.29, 44.87], [-6.6, 6.25, 44.87], [-3.28, 4.27, 44.88], [-7.39, 4.27, 44.21], [-3.46, 2.18, 44.05], [-3.46, 6.35, 44.05], [-5.17, 4.27, 43.63], [-1.03, 0.94, 43.44], [-1.72, 4.27, 43.06], [-5.35, 0.94, 42.69], [-7.06, 3.02, 42.39], [-7.06, 5.51, 42.39], [-3.2, 0.94, 42.15], [-7.29, 0.94, 41.59], [-3.78, 3.02, 41.57], [-3.78, 5.5, 41.58], [-1.46, 2.19, 41.19], [-1.46, 6.34, 41.18], [-5.62, 4.27, 41.12], [-2.09, 4.26, 40.65], [-5.88, 2.19, 40.33], [-5.87, 6.34, 40.33], [-7.58, 4.27, 39.95], [-3.51, 0.94, 39.78], [-4.16, 4.27, 39.32], [-0.1, 0.94, 39.15], [-1.8, 3.02, 38.77], [-1.8, 5.51, 38.77], [-5.59, 0.94, 38.45], [-2.05, 0.94, 37.98], [-6.22, 3.01, 37.91], [-6.21, 5.51, 37.92], [-3.89, 2.19, 37.55], [-3.9, 6.34, 37.54], [-0.38, 4.27, 37.48], [-4.52, 4.26, 37.01], [-0.64, 2.19, 36.69], [-0.63, 6.34, 36.69], [-2.34, 4.27, 36.31], [-5.95, 0.94, 36.14], [-6.59, 4.27, 35.68], [-2.53, 0.94, 35.51], [-4.23, 3.02, 35.13], [-4.23, 5.51, 35.13], [-0.35, 0.94, 34.8], [-4.49, 0.94, 34.34], [-0.98, 3.01, 34.27], [-0.97, 5.51, 34.28], [-6.32, 2.19, 33.91], [-6.33, 6.34, 33.9], [-2.81, 4.27, 33.84], [-6.95, 4.26, 33.37], [-3.07, 2.19, 33.05], [-3.07, 6.34, 33.05], [-4.77, 4.27, 32.67], [-0.71, 0.94, 32.5], [-1.35, 4.27, 32.04], [-4.96, 0.94, 31.87], [-6.66, 3.02, 31.49], [-6.67, 5.51, 31.49], [-2.78, 0.94, 31.16], [-6.93, 0.94, 30.69], [-3.38, 3.02, 30.63], [-3.39, 5.51, 30.65], [-1.08, 2.19, 30.26], [-1.09, 6.35, 30.24], [-5.23, 4.26, 30.24], [-1.68, 4.27, 29.69], [-5.44, 2.15, 29.51], [-5.46, 6.34, 29.45], [-7.19, 4.29, 29.05], [-3.12, 0.92, 28.72], [-3.71, 4.32, 28.46], [-7.32, 0.94, 28.17], [-1.4, 2.98, 27.82], [-1.41, 5.54, 27.74], [-5.1, 0.97, 27.62], [-1.54, 0.97, 26.75], [-5.71, 3.04, 27.25], [-5.75, 5.62, 27.01], [-3.53, 2.14, 26.41], [-3.48, 6.4, 26.25], [-7.58, 4.24, 26.54], [-4.0, 4.28, 26.23], [-0.05, 2.21, 25.73], [-0.23, 6.23, 25.58], [-1.91, 4.05, 25.52], [-5.85, 4.08, 25.12]], "largest_force_eV_per_A": 0.055}, "run_times": ["structure search with the learned potential PET-MAD and D3 (168 atoms): 406 s on 16 vCPUs (AMD EPYC).", "r²SCAN+rVV10 potentials and edges of a bulk crystal in our DFT code, 2 runs (3 to 16 atoms): 5 to 9 s each on 16 vCPUs (AMD EPYC, Intel Xeon).", "HSE06 band edges of a bulk crystal in our DFT code, 2 runs (3 to 16 atoms): 5 to 9 s each on 16 vCPUs (Intel Xeon).", "r²SCAN+rVV10 relaxation of a slab in our DFT code, 3 runs (72 to 168 atoms): 46 to 345 s each on 16 vCPUs (AMD EPYC).", "r²SCAN+rVV10 single point of a slab in our DFT code, 3 runs (72 to 168 atoms): 51 to 232 s each on 16 vCPUs (AMD EPYC)."]}